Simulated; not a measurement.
{"title": "A molecule breaks one of a surface atom's bonds (the etchant: HF; the proton's relay: none; the surface: 4H-SiC(000-1), with one F on each top C atom; the site: 1; the bond: to *Si (a back bond), with H going to the reacting atom; the atom's end groups: F₃; the atom's bonds to the solid: 1; the earlier steps: 2 × F₂)", "sort": "a molecule breaks one of a surface atom's bonds", "series": [{"series": "A molecule breaks one of a surface atom's bonds (the etchant: HF; the proton's relay: none; the atom's end groups: F₃; the atom's bonds to the solid: 1; the earlier steps: 2 × F₂; the kind of bond: one to the solid)", "what_changes": "the surface and its site", "here": "4H-SiC(000-1), with one F on each top C atom; site 1; (*Si)CF₃; bond to *Si (a back bond), with H going to the reacting atom"}, {"series": "A molecule breaks one of a surface atom's bonds (the etchant: HF; the proton's relay: none; the surface: 4H-SiC(000-1), with one F on each top C atom; the site: 1; the atom's end groups at first: F; the kind of bond: one to the solid; the earlier steps' gas: F₂)", "what_changes": "the number of earlier steps on that atom", "here": "2, (*Si)CF₃, bond to *Si (a back bond), with H going to the reacting atom"}], "method": "The structures were to be converged with r²SCAN+rVV10 on a slab, in VASP 6.6.1, after any search for them with a learned potential.", "no_result": "An earlier step's product didn't relax, or didn't hold together, in DFT. ", "run_times": ["r²SCAN+rVV10 relaxation in VASP, with the learned potential PET-MAD choosing the steps (120 atoms): 377 s on 16 vCPUs (AMD EPYC).", "r²SCAN+rVV10 single point in VASP, after a rough start in RPBE, 3 runs (120 to 122 atoms): 210 to 1,023 s each on 32 vCPUs (AMD EPYC).", "search for the lowest product with the learned potential PET-MAD and D3(BJ) (122 atoms): 343 s on 16 vCPUs (AMD EPYC).", "r²SCAN+rVV10 relaxation in VASP, with the learned potential PET-MAD choosing the steps, 2 runs (120 to 122 atoms): 251 to 548 s each on 32 vCPUs (AMD EPYC).", "r²SCAN+rVV10 relaxation of a molecule in VASP, with the learned potential PET-MAD choosing the steps (2 atoms): 123 s on 8 vCPUs (AMD EPYC).", "r²SCAN+rVV10 single point of a molecule in VASP, after a rough start in RPBE (2 atoms): 95 s on 8 vCPUs (AMD EPYC)."]}